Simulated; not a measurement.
{"series": "Selective deposition: each precursor on a layer of EtI [iodoethane] on bare TiN(100)", "what_changes": "the precursor", "about": "These values are gathered from the members' own records, and the series may have further members that aren't given here. A pair of members is compared in the methods that have both. The methods disagree on it if two put it in opposite orders, each by more than any stated margin, and it's otherwise too close to tell if one is within that margin. Signs are counted likewise. A percentage is null where the mean size is within the margin. Agreement between methods doesn't show that they're right.", "quantities": [{"quantity": "the whole precursor's adsorption energy on the full layer, in eV", "methods_and_checks": ["Plane-wave PAW DFT on slabs in the DFT code. Learned potentials proposed the structures, r²SCAN+rVV10 converged them, and any other method is a single point on those. Energies have no zero-point terms. Each member has the fastest of its searched reactions, by transition-state theory at 250 °C and 10 Pa, so the sort can change along the series. A product can fall back until its by-product leaves, or until a further step uses it up, which is assumed to take a second. An H atom that splits off an arriving molecule on a metal is assumed not to return. The layer is one packing in a small periodic cell, on an ideal slab, and a missing molecule repeats in every cell. A real layer has a range of gaps, and boundaries and dirt, and can spread aside to make room. A co-reactant can also change it, as by hydrolysing a silane's remaining ligands. So these numbers don't say whether a real film grows. No barrier in a layer has been checked against a measurement. Forty cases on layers were searched again, from another seed and with twice the effort. In r²SCAN+rVV10, 76 bound states moved by 0.06 eV on average (5% of the binding), and three were lower by 0.2 to 0.9 eV. 126 reactions' tops moved by 0.15 eV (13% of their mean distance from the gas's level): 12 were lower by 0.2 to 1.3 eV, and 14 higher by 0.2 to 1.0. So the fastest rate at 250 °C moved over a hundredfold on 17 of 75 faces. Both searches share their potentials and their rules for sites, and can miss the same path. These are calculated steps on ideal slabs, and no forecast of whether or where a film grows, even where the methods agree. A rule that we built on such steps called 22 of 50 published cases of selective deposition rightly (44%), where always saying “no selectivity” gets 25."], "members": [{"member": "Mo(CO)₆ [hexacarbonylmolybdenum]", "r²SCAN+rVV10": -1.4, "rev-vdW-DF2": -1.05, "optB88-vdW": -1.34}, {"member": "MoCl₅ [molybdenum pentachloride]", "r²SCAN+rVV10": -5.46, "rev-vdW-DF2": -4.77, "optB88-vdW": -4.98}, {"member": "MoO₂Cl₂ [dichlorodioxomolybdenum]", "r²SCAN+rVV10": -3.67, "rev-vdW-DF2": -3.13, "optB88-vdW": -3.35}, {"member": "Ru(EtCp)₂ [bis(ethylcyclopentadienyl)ruthenium]", "r²SCAN+rVV10": -1.62, "rev-vdW-DF2": -1.4, "optB88-vdW": -1.71}, {"member": "Ru(tmm)(CO)₃ [tricarbonyl(trimethylenemethane)ruthenium]", "r²SCAN+rVV10": -1.4, "rev-vdW-DF2": -1.07, "optB88-vdW": -1.35}, {"member": "RuO₄ [ruthenium tetroxide]", "note": "No sound bound state of the whole precursor was found."}], "agreement": {"margin": 0.1, "all methods": {"on_each_member's_sign": {"agree": 5, "disagree": 0}, "on_each_pair's_order": {"agree": 9, "disagree": 0, "too_close_to_tell": 1}}, "rev-vdW-DF2 against r²SCAN+rVV10": {"on_each_member's_sign": {"agree": 5, "disagree": 0}, "on_each_pair's_order": {"agree": 9, "disagree": 0, "too_close_to_tell": 1}, "mean_difference": 0.426, "mean_absolute_difference_as_percent_of_the_mean_size": 15.7, "mean_absolute_difference_in_changes_between_members_as_percent_of_their_mean_size": 11.1}, "optB88-vdW against r²SCAN+rVV10": {"on_each_member's_sign": {"agree": 5, "disagree": 0}, "on_each_pair's_order": {"agree": 9, "disagree": 0, "too_close_to_tell": 1}, "mean_difference": 0.164, "mean_absolute_difference_as_percent_of_the_mean_size": 7.4, "mean_absolute_difference_in_changes_between_members_as_percent_of_their_mean_size": 13.6}}}, {"quantity": "the energy of the fastest reaction's top on the full layer, from the reactants, in eV"}, {"quantity": "the whole precursor's adsorption energy on the layer with one molecule missing, in eV", "methods_and_checks": ["Plane-wave PAW DFT on slabs in the DFT code. Learned potentials proposed the structures, r²SCAN+rVV10 converged them, and any other method is a single point on those. Energies have no zero-point terms. Each member has the fastest of its searched reactions, by transition-state theory at 250 °C and 10 Pa, so the sort can change along the series. A product can fall back until its by-product leaves, or until a further step uses it up, which is assumed to take a second. An H atom that splits off an arriving molecule on a metal is assumed not to return. The layer is one packing in a small periodic cell, on an ideal slab, and a missing molecule repeats in every cell. A real layer has a range of gaps, and boundaries and dirt, and can spread aside to make room. A co-reactant can also change it, as by hydrolysing a silane's remaining ligands. So these numbers don't say whether a real film grows. No barrier in a layer has been checked against a measurement. Forty cases on layers were searched again, from another seed and with twice the effort. In r²SCAN+rVV10, 76 bound states moved by 0.06 eV on average (5% of the binding), and three were lower by 0.2 to 0.9 eV. 126 reactions' tops moved by 0.15 eV (13% of their mean distance from the gas's level): 12 were lower by 0.2 to 1.3 eV, and 14 higher by 0.2 to 1.0. So the fastest rate at 250 °C moved over a hundredfold on 17 of 75 faces. Both searches share their potentials and their rules for sites, and can miss the same path. These are calculated steps on ideal slabs, and no forecast of whether or where a film grows, even where the methods agree. A rule that we built on such steps called 22 of 50 published cases of selective deposition rightly (44%), where always saying “no selectivity” gets 25."], "members": [{"member": "Mo(CO)₆ [hexacarbonylmolybdenum]", "r²SCAN+rVV10": -1.47, "rev-vdW-DF2": -0.97, "optB88-vdW": -1.26}, {"member": "MoCl₅ [molybdenum pentachloride]", "r²SCAN+rVV10": -6.21, "rev-vdW-DF2": -5.44, "optB88-vdW": -5.67}, {"member": "MoO₂Cl₂ [dichlorodioxomolybdenum]", "r²SCAN+rVV10": -4.53, "rev-vdW-DF2": -3.87, "optB88-vdW": -4.1}, {"member": "Ru(EtCp)₂ [bis(ethylcyclopentadienyl)ruthenium]", "r²SCAN+rVV10": -1.54, "rev-vdW-DF2": -1.34, "optB88-vdW": -1.62}, {"member": "Ru(tmm)(CO)₃ [tricarbonyl(trimethylenemethane)ruthenium]", "note": "The full layer's own pose binds less well without the missing molecule.", "r²SCAN+rVV10": -1.16, "rev-vdW-DF2": -0.88, "optB88-vdW": -1.14}, {"member": "RuO₄ [ruthenium tetroxide]", "note": "No sound bound state of the whole precursor was found, but a pose reacted as DFT relaxed it."}], "agreement": {"margin": 0.1, "all methods": {"on_each_member's_sign": {"agree": 5, "disagree": 0}, "on_each_pair's_order": {"agree": 8, "disagree": 0, "too_close_to_tell": 2}}, "rev-vdW-DF2 against r²SCAN+rVV10": {"on_each_member's_sign": {"agree": 5, "disagree": 0}, "on_each_pair's_order": {"agree": 8, "disagree": 0, "too_close_to_tell": 2}, "mean_difference": 0.482, "mean_absolute_difference_as_percent_of_the_mean_size": 16.2, "mean_absolute_difference_in_changes_between_members_as_percent_of_their_mean_size": 11.6}, "optB88-vdW against r²SCAN+rVV10": {"on_each_member's_sign": {"agree": 5, "disagree": 0}, "on_each_pair's_order": {"agree": 9, "disagree": 0, "too_close_to_tell": 1}, "mean_difference": 0.224, "mean_absolute_difference_as_percent_of_the_mean_size": 8.6, "mean_absolute_difference_in_changes_between_members_as_percent_of_their_mean_size": 12.5}}}, {"quantity": "the energy of the fastest reaction's top on the layer with one molecule missing, from the reactants, in eV"}]}